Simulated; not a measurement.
{"series": "Wet etching by H₃O⁺ (hydrolysis), with 3 further water molecules: Si–SiH₃, with OH or SiH₃ on the centre", "what_changes": "the number of SiH₃ groups on the centre", "about": "These values are gathered from the members' own records, and the series may have further members that aren't given here. A pair of members is compared in the methods that have both. The methods disagree on it if two put it in opposite orders, each by more than any stated margin, and it's otherwise too close to tell if one is within that margin. Signs are counted likewise. A percentage is null where the mean size is within the margin. Agreement between methods doesn't show that they're right.", "quantities": [{"quantity": "the free-energy barrier at 25 °C, in kJ/mol, as the largest rise from the separate reactants, their complex or an intermediate", "methods_and_checks": ["Each cluster is a free molecule, whose name gives the bond that breaks after a dash, or as atoms 1 and 2 of its SMILES, and one step's rate isn't a film's etch rate. The functionals' values are def2-TZVPD single points by PySCF 2.15.1, in SMD water unless another continuum is named, on B3LYP-D4's structures, which a learned potential proposed, and with B3LYP-D4's vibrations. Any CCSD(T) is Psi4 1.11's DLPNO, with MP2's correction to the basis limit and ωB97M-V's solvation. The separate reactants are the cluster alone, and the etchant with its waters, each at 1 mol/L but for water, which is pure. Every method's barrier is along the path whose top is the lowest found by ωB97M-V, though it may start from a minimum beside that path, and every method's highest free energy is on that same path, which needn't be the lowest by the other methods. These calculations missed their check against measurements. ωB97M-V's barriers are 13 kJ/mol (17%) off on average for molecules in water, and order 49 of 53 clearly different pairs rightly, but its differences are about as far off as the measured ones are large. Against films' etch rates it's 27 kJ/mol (30%) off for Si, Ge and their compounds, and 44 (54%) too low for metals' oxides. It orders only 24 of 35 clear pairs of films rightly, and wrongly makes nitride faster than silica in dilute HF, and Ge slower than Si in H₂O₂.", "H₃O⁺ has to stay beside the bond, and one of its own few waters attacks, so its barrier is probably higher than in a bath. ", "Water's own path also runs in such a bath, so a barrier above water's doesn't mean that this etchant slows the step."], "members": [{"member": "Si(OH)₃–SiH₃", "note": "Associative.", "PBE0-D3(BJ)": 138.2, "r²SCAN-D4": 135.2, "LC-ωPBE-D3(BJ)": 156.0, "CCSD(T)": 154.0, "ωB97M-V in C-PCM": 158.2}, {"member": "Si(SiH₃)(OH)₂–SiH₃", "note": "Direct.", "PBE0-D3(BJ)": 135.3, "r²SCAN-D4": 132.1, "LC-ωPBE-D3(BJ)": 152.3, "CCSD(T)": 150.5, "ωB97M-V in C-PCM": 155.9}, {"member": "Si(SiH₃)₂(OH)–SiH₃", "note": "Direct.", "PBE0-D3(BJ)": 159.8, "r²SCAN-D4": 158.2, "LC-ωPBE-D3(BJ)": 174.2, "CCSD(T)": 176.0, "ωB97M-V in C-PCM": 185.2}, {"member": "Si(SiH₃)₃–SiH₃", "note": "Dissociative.", "ωB97M-V": 212.4, "PBE0-D3(BJ)": 208.3, "r²SCAN-D4": 202.2, "LC-ωPBE-D3(BJ)": 216.9, "ωB97M-V in C-PCM": 207.9}]}, {"quantity": "the path's highest free energy above the separate reactants at 25 °C, in kJ/mol", "methods_and_checks": ["Each cluster is a free molecule, whose name gives the bond that breaks after a dash, or as atoms 1 and 2 of its SMILES, and one step's rate isn't a film's etch rate. The functionals' values are def2-TZVPD single points by PySCF 2.15.1, in SMD water unless another continuum is named, on B3LYP-D4's structures, which a learned potential proposed, and with B3LYP-D4's vibrations. Any CCSD(T) is Psi4 1.11's DLPNO, with MP2's correction to the basis limit and ωB97M-V's solvation. The separate reactants are the cluster alone, and the etchant with its waters, each at 1 mol/L but for water, which is pure. Every method's barrier is along the path whose top is the lowest found by ωB97M-V, though it may start from a minimum beside that path, and every method's highest free energy is on that same path, which needn't be the lowest by the other methods. These calculations missed their check against measurements. ωB97M-V's barriers are 13 kJ/mol (17%) off on average for molecules in water, and order 49 of 53 clearly different pairs rightly, but its differences are about as far off as the measured ones are large. Against films' etch rates it's 27 kJ/mol (30%) off for Si, Ge and their compounds, and 44 (54%) too low for metals' oxides. It orders only 24 of 35 clear pairs of films rightly, and wrongly makes nitride faster than silica in dilute HF, and Ge slower than Si in H₂O₂.", "H₃O⁺ has to stay beside the bond, and one of its own few waters attacks, so its barrier is probably higher than in a bath. ", "Water's own path also runs in such a bath, so a barrier above water's doesn't mean that this etchant slows the step."], "members": [{"member": "Si(OH)₃–SiH₃", "PBE0-D3(BJ)": 138.2, "r²SCAN-D4": 135.2, "LC-ωPBE-D3(BJ)": 156.0, "CCSD(T)": 154.0, "ωB97M-V in C-PCM": 158.2}, {"member": "Si(SiH₃)(OH)₂–SiH₃", "PBE0-D3(BJ)": 135.3, "r²SCAN-D4": 132.1, "LC-ωPBE-D3(BJ)": 152.3, "CCSD(T)": 150.5, "ωB97M-V in C-PCM": 155.9}, {"member": "Si(SiH₃)₂(OH)–SiH₃", "PBE0-D3(BJ)": 159.8, "r²SCAN-D4": 158.2, "LC-ωPBE-D3(BJ)": 174.2, "CCSD(T)": 176.0, "ωB97M-V in C-PCM": 185.2}, {"member": "Si(SiH₃)₃–SiH₃", "ωB97M-V": 212.4, "PBE0-D3(BJ)": 208.3, "r²SCAN-D4": 202.2, "LC-ωPBE-D3(BJ)": 216.9, "ωB97M-V in C-PCM": 207.9}]}]}